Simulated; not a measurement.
{"formula": "Ca5Rh2Ag", "space_group": "I4/mcm", "property": "orbital make-up of the electronic states", "method": {"name": "r²SCAN, with Löwdin's projections of the states", "program": "our DFT code", "known_error": "In our tests on 61 crystals, our DFT code and VASP agreed within 0.05 eV on a centre and 1 point on a share nine times in ten, but another choice of orbitals often changes a share by 10 to 60% of itself, and typically moves a centre by 0.1 eV, or by 0.3 for an early metal's d and 0.7 for a metal's p."}, "notes": ["Our DFT code projects the states on free atoms' orbitals, made orthogonal by Löwdin's method, and our own script averages over energy, so counts and shares are approximate.", "A shell's centre is the mean energy of the middle 80% of its filled states, over all its element's atoms, and its marks are the means around their 10% and 90% points. Its count includes its share of the bonds, so a formally empty shell has one too.", "Energies are from the Fermi level, and states are counted down to −12 eV. A shell may have gaps between its marks, so its centre is a mean and needn't be a level. Weight in a distant band can pull a mark far out, and the centre too.", "Densities of states are of both spins, and are converged to about 5%, except beside narrow peaks and in dips. Those at the Fermi level are averaged over about 0.1 eV, so beside a steep edge they take in its tail.", "The rest of the states lies in shells that aren't named, such as most elements' outer s, or in no orbital, as between the atoms. Most metals' empty p shells aren't projected on, so their neighbours' counts and shares take in part of that weight.", "The empty d shell of Ca is projected on for the shares, and not for the counts.", "The d shell of Ca is wide enough to take in part of the neighbours' states, so its weight at the Fermi level can be too high."], "structure": {"cell": {"a": 7.724, "c": 14.189}, "sites": [["Ca", "4c", 0, 0, 0], ["Ca", "16l", 0.1678, 0.6678, 0.1335], ["Rh", "8h", 0.3766, 0.8766, 0], ["Ag", "4a", 0, 0, 0.25]], "relaxed_in": "r²SCAN", "starting_structure": "a guess, made by putting other elements into another crystal's structure, and relaxing or resizing it with learned potentials"}, "values": {"filled_shells": {"Rh 4d": {"electrons_per_atom": 9.0, "centre_eV": -1.78, "lower_mark_eV": -2.6, "upper_mark_eV": -0.9}, "Ag 4d": {"electrons_per_atom": 9.9, "centre_eV": -5.03, "lower_mark_eV": -5.1, "upper_mark_eV": -5.0}}, "states_at_the_fermi_level_per_eV_per_atom": 0.48, "mean_states_per_eV_per_atom_in_ranges_from_the_fermi_level": {"−1.5 to 0 eV": 0.77, "−0.3 to 0 eV": 0.49, "0 to 0.3 eV": 0.58, "0 to 1.5 eV": 0.64}, "shares_at_the_fermi_level_percent": {"Ca 3d": 41, "Rh 4d": 20, "the rest": 38}, "states_at_the_fermi_level_per_eV_per_atom_of_its_element": {"Ca 3d": 0.32, "Rh 4d": 0.38, "Ag 4d": 0.017}}, "ground_state": {"method": "r²SCAN", "program": "our DFT code", "energy_above_hull_meV_per_atom": 0, "magnetic_order": "none"}, "notes_on_the_results": {"notes": ["Within 1.5 eV of the Fermi level the density of states, per eV and atom and averaged over about 0.1 eV, is highest (1.68) at −1.00 eV. It stays above half of that from −1.28 to −0.83 eV. Within 1.5 eV of the Fermi level it is lowest (0.43) at −0.30 eV."]}, "run_times": {"this_property": ["Our DFT code, r²SCAN single point with density of states, 2 runs (16 atoms, 6×6×6 k-mesh, 10×10×10 k-mesh for the density of states): 37 to 39 s each on 16 vCPUs (AMD EPYC).", "Of these, the runs added for the analysis of the shells (methods run: r²SCAN) used 10 vCPU-minutes.", "Of these, the runs added for the analysis of the Fermi level (methods run: r²SCAN) used 9.9 vCPU-minutes.", "A calculation may also rest on runs that weren't added for it."]}}